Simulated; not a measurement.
{"property": "local vibrational modes of a defect", "host": "monoclinic ZrO₂", "formula": "ZrO2", "defect": "Mg on a site of Zr", "symbol": "Mg_Zr", "charge": "-2", "space_group_of_the_host": "P2_1/c", "series": ["Local modes of an atom on a site of Zr in monoclinic ZrO₂", "Local modes of Mg_Zr in monoclinic ZrO₂, by charge", "Local modes of Mg_Zr(-2) across hosts"], "method": "Every value is calculated by DFT, and not measured, in the plane-wave PAW program VASP 6.6.1, and is in the meta-GGA r²SCAN unless it's under another method's name. The cell has 72 sites, on the lattice of r²SCAN in our DFT code, with one mean-value k-point, a cutoff of 500 eV and the PAW files Mg, O_GW_new and Zr_sv_GW. Its charge has a uniform background, and its forces no correction for that. Each run began with a rough one in PBEsol, from neutral atoms, whose mismatch in charge can set off a BRMIX warning there. The form and spin that it starts from were the lowest at this charge in HSE06, in a search of many sites, shapes and spins in our DFT code, on an earlier build, in which this charge is stable for some Fermi levels. That leaves out states whose carrier spreads into the host's bands. Such a search misses a lower form in about 4% of cases. r²SCAN relaxed that start, and moved the light atom (Mg#1) by ±0.02 Å along three axes. The other force constants began as the perfect supercell's in r²SCAN, with guessed springs for new bonds. Those that a local mode needs were then calculated, by further moves along it, until at least 95% of it lay along calculated moves. That analysis is by our own code. To compare methods, the screened hybrid HSE06 and the GGAs PBEsol and RPBE were each set to relax the defect in that cell, and to move one light atom there along its stiffest axis. All keep that one lattice. Each method's own would change its values. There is no dispersion term, spin–orbit coupling, temperature or zero-point expansion of the lattice.", "lab_check": "For modes of heavier atoms, r²SCAN passed a check against 45 measured lines in semiconductors, with none in an oxide. It found no mode for one. Its harmonic values of the rest were 2.0% off on average and 9% at worst, and its changes between defects in one host were 8% off, with the right sign in 269 of the 270 that were over 3%. HSE06 was about 2% off, and PBEsol and RPBE 3 to 4% too low. Over both H and heavier atoms, 45 isotope shifts were 4.6% off. Most of the measured lines were read in abstracts, reviews and tables, and no mode in a gap of the host's bands was among them.", "known_error": "In 95 defects in oxides, nitrides and other crystals with wide gaps, a cell of about twice this size changed local modes by 0.5% on average and 2.6% at most, but for one that relaxed otherwise. A 2×2×2 k-mesh changed those of about 120 defects by 0.2% on average and 3% at most. Harder PAW files at 950 eV changed 115 defects' modes by 0.5% on average and 7% at most. Moving every atom changed three defects' by at most 0.2%. A mode near a band's edge can count as local in one cell and not in another, and one can be missed if it's weakly localised, above all in a gap, or if it lies mostly on a displaced neighbour. Under 1,000 cm⁻¹ HSE06's values, which come from its forces, are now and then rough. ", "definitions": "A local mode here lies outside the perfect crystal's phonon bands (over 1% above their top, or in a gap and 2.5% clear of them), and has at least 30% of its kinetic energy on the light atoms and their neighbours. The defect's other atoms may have modes of their own, which are given apart, and only where they were calculated and lie over 2% above the bands. The point group is that of the atoms within about 3 Å of the defect, to 0.05 Å. Modes that it makes degenerate are given as one, at their mean, since the cell's shape and its k-points can split them, and can lower the point group too. Wavenumbers are harmonic unless they're called anharmonic, and are for each element's commonest isotope. Whether a mode shows in infrared absorption or Raman scattering isn't calculated. A light atom's force constants and own wavenumbers are with every other atom held, along its three principal axes, and aren't lines of a spectrum. Its quartiles are those of the wavenumbers among which its kinetic energy along that axis is shared once all atoms move. Inside the host's bands these are rough, since they rest mostly on the perfect crystal's force constants, and are no sharp lines. A small v is a vacancy.", "structure_in_r²SCAN": {"shape": "One Mg lies on a 7-fold site of Zr, with 7 O at 2.03 to 2.52 Å.", "point_group": "C1", "atoms_Å": {"Mg#1": "0.000 0.000 0.000", "O#2": "-1.714 1.057 -0.226", "O#3": "-1.095 -1.587 0.806", "O#4": "-0.714 -0.723 -1.883", "O#5": "0.737 1.414 1.513", "O#6": "1.669 -1.180 -0.930", "O#7": "1.181 1.537 -1.159", "O#8": "1.294 -1.188 1.813"}, "largest_force_left_eV/Å": 0.005}, "electrons_in_r²SCAN": {"net_spin_μB": 0, "least_gap_within_one_spin_at_the_k_point_eV": 4.31, "energies_of_other_net_spins_above_it_unrelaxed_eV": {"2 μB": 4.33}}, "top_of_the_host's_phonon_bands_in_r²SCAN": "806 cm⁻¹, from the force constants of a perfect cell of 144 sites. Those lack the long-range field of the longest longitudinal optical waves, which may lie higher, or in a gap. Without that field a gap among the optical bands can also close, and a mode in it then isn't listed.", "local_modes": "In r²SCAN none was found about Mg#1, whose motion is shared among the host's own modes, or only weakly localised.", "light_atoms_in_r²SCAN": [{"atom": "Mg#1", "neighbours_Å": {"O#2": 2.026, "O#3": 2.09, "O#4": 2.14, "O#5": 2.198, "O#6": 2.245, "O#7": 2.259, "O#8": 2.525}, "principal_axes": [{"axis": "-0.94 0.29 -0.18", "force_constant_eV/Å²": 8.71, "own_wavenumber_cm⁻¹": 314, "quartiles_cm⁻¹": [250, 310, 340]}, {"axis": "0.25 0.95 0.21", "force_constant_eV/Å²": 7.01, "own_wavenumber_cm⁻¹": 282, "quartiles_cm⁻¹": [220, 280, 290]}, {"axis": "0.23 0.15 -0.96", "force_constant_eV/Å²": 5.92, "own_wavenumber_cm⁻¹": 259, "quartiles_cm⁻¹": [190, 240, 290]}]}], "own_wavenumber_of_Mg#1_along_its_stiffest_axis": {"by_method_cm⁻¹": {"r²SCAN": 314, "HSE06": 308, "PBEsol": 302, "RPBE": 309}, "methods'_range_as_%_of_their_mean": 3.9}, "bonds_by_method_Å": {"mean from Mg#1 to O#2 and O#3": {"r²SCAN": 2.058, "HSE06": 2.064, "PBEsol": 2.066, "RPBE": 2.067}}, "host_crystal": {"primitive_cell_Å": ["5.1534 0.0000 -0.0098", "0.0000 5.2249 0.0000", "-0.8617 0.0000 5.2606"], "supercell_matrices": {"72 sites": [[-1, 1, 1], [-1, -1, 1], [1, 0, 2]]}}, "run_times": ["r²SCAN relaxation, force constants and local modes, in VASP, in the small cell (72 atoms): 967 s on 16 vCPUs (Intel Xeon).", "HSE06 relaxation and displacements, in VASP, in the small cell (72 atoms): 1,385 s on 32 vCPUs (Intel Xeon).", "PBEsol relaxation and displacements, in VASP, in the small cell (72 atoms): 308 s on 16 vCPUs (AMD EPYC).", "RPBE relaxation and displacements, in VASP, in the small cell (72 atoms): 290 s on 16 vCPUs (Intel Xeon).", "r²SCAN single point at another spin, in VASP, in the small cell (72 atoms): 237 s on 16 vCPUs (AMD EPYC)."]}